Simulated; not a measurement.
{"series": "Whole layers on Pt(100)", "what_changes": "the metal", "about": "These values are gathered from the members' own records, and the series may have further members that aren't given here. A pair of members is compared in the methods that have both. The methods disagree on it if two put it in opposite orders, each by more than any stated margin, and it's otherwise too close to tell if one is within that margin. Signs are counted likewise. A percentage is null where the mean size is within the margin. Agreement between methods doesn't show that they're right.", "quantities": [{"quantity": "layer 1's energy per atom over the bulk metal, in eV", "methods_and_checks": ["Slab DFT in our DFT code, on pseudomorphic layers in the face's smallest cell, whose stacking r²SCAN+rVV10 chose and each method relaxed (VASP's values are single points). A negative first layer wets. This method missed our own mark against measurements. In r²SCAN+rVV10 the first layer's sign gave the observed growth in 29 of 35 pairs, and wrongly said 'wets' in 1 and 'does not wet' in 5, while guessing that metals alone are wetted gets 29. Most of the latter misses are cobalt's. Real growth needn't be in equilibrium, and no nitride or carbide was among those pairs. On twelve of their own faces, metals' layers, which should be zero, were within 0.04 eV of it (about 1% of their cohesive energies). The smallest cell can hold a layer that isn't stable. "], "members": [{"member": "Ag", "r²SCAN+rVV10": -0.54, "PBEsol": -0.5, "rev-vdW-DF2": -0.49, "RPBE": -0.45}, {"member": "Al", "r²SCAN+rVV10": -1.48, "PBEsol": -1.41, "rev-vdW-DF2": -1.4, "RPBE": -1.23}, {"member": "Au", "note": "Its own record lists doubts.", "r²SCAN+rVV10": -0.43, "PBEsol": -0.42, "rev-vdW-DF2": -0.41, "RPBE": -0.39}, {"member": "Co", "note": "Its own record lists doubts.", "r²SCAN+rVV10": -0.05, "PBEsol": 0.29, "rev-vdW-DF2": 0.25, "RPBE": 0.19}, {"member": "Cu", "note": "Its own record lists doubts.", "r²SCAN+rVV10": -0.38, "PBEsol": -0.35, "rev-vdW-DF2": -0.38, "RPBE": -0.35}, {"member": "Fe", "note": "Its own record lists doubts.", "r²SCAN+rVV10": -0.19, "PBEsol": 0.1, "rev-vdW-DF2": 0.05, "RPBE": -0.01}, {"member": "Ir", "note": "Its own record lists doubts.", "r²SCAN+rVV10": 0.76, "PBEsol": 0.71, "rev-vdW-DF2": 0.7, "RPBE": 0.72}, {"member": "Nb", "note": "Its own record lists doubts.", "r²SCAN+rVV10": -0.48, "PBEsol": -0.4, "rev-vdW-DF2": -0.37, "RPBE": -0.27}, {"member": "Ni", "note": "Its own record lists doubts.", "r²SCAN+rVV10": -0.02, "PBEsol": 0.08, "rev-vdW-DF2": 0.05, "RPBE": 0.04}, {"member": "Os", "note": "Its own record lists doubts.", "r²SCAN+rVV10": 1.3, "PBEsol": 1.25, "rev-vdW-DF2": 1.24, "RPBE": 1.28}, {"member": "Pd", "note": "Its own record lists doubts.", "r²SCAN+rVV10": -0.2, "PBEsol": -0.2, "rev-vdW-DF2": -0.19, "RPBE": -0.2}, {"member": "Re", "r²SCAN+rVV10": 0.97, "PBEsol": 0.92, "rev-vdW-DF2": 0.94, "RPBE": 1.02}, {"member": "Rh", "note": "Its own record lists doubts.", "r²SCAN+rVV10": 0.28, "PBEsol": 0.32, "rev-vdW-DF2": 0.32, "RPBE": 0.3}, {"member": "Ta", "note": "Its own record lists doubts.", "r²SCAN+rVV10": -0.3, "PBEsol": -0.26, "rev-vdW-DF2": -0.23, "RPBE": -0.12}, {"member": "Ti", "r²SCAN+rVV10": -1.2, "PBEsol": -0.99, "rev-vdW-DF2": -0.95, "RPBE": -0.85}, {"member": "V", "note": "Its own record lists doubts.", "r²SCAN+rVV10": -0.56, "PBEsol": -0.1, "rev-vdW-DF2": -0.08, "RPBE": -0.15}, {"member": "W", "r²SCAN+rVV10": 0.71, "PBEsol": 0.63, "rev-vdW-DF2": 0.66, "RPBE": 0.77}], "agreement": {"margin": 0.04, "PBEsol against r²SCAN+rVV10": {"on_each_member's_sign": {"agree": 14, "disagree": 2, "too_close_to_tell": 1}, "on_each_pair's_order": {"agree": 125, "disagree": 5, "too_close_to_tell": 6}, "mean_difference": 0.0871, "mean_absolute_difference_as_percent_of_the_mean_size": 19.7, "mean_absolute_difference_in_changes_between_members_as_percent_of_their_mean_size": 19.6}, "rev-vdW-DF2 against r²SCAN+rVV10": {"on_each_member's_sign": {"agree": 14, "disagree": 2, "too_close_to_tell": 1}, "on_each_pair's_order": {"agree": 122, "disagree": 5, "too_close_to_tell": 9}, "mean_difference": 0.0894, "mean_absolute_difference_as_percent_of_the_mean_size": 19.5, "mean_absolute_difference_in_changes_between_members_as_percent_of_their_mean_size": 19.0}, "RPBE against r²SCAN+rVV10": {"on_each_member's_sign": {"agree": 14, "disagree": 1, "too_close_to_tell": 2}, "on_each_pair's_order": {"agree": 123, "disagree": 8, "too_close_to_tell": 5}, "mean_difference": 0.124, "mean_absolute_difference_as_percent_of_the_mean_size": 22.6, "mean_absolute_difference_in_changes_between_members_as_percent_of_their_mean_size": 18.0}}}, {"quantity": "layer 2's energy per atom over the bulk metal, in eV", "methods_and_checks": ["Slab DFT in our DFT code, on pseudomorphic layers in the face's smallest cell, whose stacking r²SCAN+rVV10 chose and each method relaxed (VASP's values are single points). A negative first layer wets. This method missed our own mark against measurements. In r²SCAN+rVV10 the first layer's sign gave the observed growth in 29 of 35 pairs, and wrongly said 'wets' in 1 and 'does not wet' in 5, while guessing that metals alone are wetted gets 29. Most of the latter misses are cobalt's. Real growth needn't be in equilibrium, and no nitride or carbide was among those pairs. On twelve of their own faces, metals' layers, which should be zero, were within 0.04 eV of it (about 1% of their cohesive energies). The smallest cell can hold a layer that isn't stable. "], "members": [{"member": "Ag", "r²SCAN+rVV10": -0.04, "PBEsol": -0.02, "rev-vdW-DF2": -0.03, "RPBE": 0.0}, {"member": "Al", "r²SCAN+rVV10": -0.3, "PBEsol": -0.28, "rev-vdW-DF2": -0.29, "RPBE": -0.28}, {"member": "Au", "note": "Its own record lists doubts.", "r²SCAN+rVV10": -0.04, "PBEsol": -0.03, "rev-vdW-DF2": -0.04, "RPBE": -0.03}, {"member": "Co", "note": "Its own record lists doubts.", "r²SCAN+rVV10": 0.04, "PBEsol": 0.07, "rev-vdW-DF2": 0.05, "RPBE": 0.05}, {"member": "Cu", "note": "Its own record lists doubts.", "r²SCAN+rVV10": 0.05, "PBEsol": 0.06, "rev-vdW-DF2": 0.04, "RPBE": 0.04}, {"member": "Fe", "note": "Its own record lists doubts.", "r²SCAN+rVV10": 0.0, "PBEsol": 0.11, "rev-vdW-DF2": 0.08, "RPBE": 0.05}, {"member": "Ir", "note": "Its own record lists doubts.", "r²SCAN+rVV10": -0.15, "PBEsol": -0.15, "rev-vdW-DF2": -0.14, "RPBE": -0.14}, {"member": "Nb", "note": "Its own record lists doubts.", "r²SCAN+rVV10": -0.33, "PBEsol": -0.29, "rev-vdW-DF2": -0.3, "RPBE": -0.29}, {"member": "Ni", "note": "Its own record lists doubts.", "r²SCAN+rVV10": 0.16, "PBEsol": 0.16, "rev-vdW-DF2": 0.13, "RPBE": 0.13}, {"member": "Os", "note": "Its own record lists doubts.", "r²SCAN+rVV10": -0.25, "PBEsol": -0.26, "rev-vdW-DF2": -0.26, "RPBE": -0.27}, {"member": "Pd", "note": "Its own record lists doubts.", "r²SCAN+rVV10": -0.01, "PBEsol": 0.0, "rev-vdW-DF2": -0.01, "RPBE": -0.01}, {"member": "Re", "r²SCAN+rVV10": -0.27, "PBEsol": -0.25, "rev-vdW-DF2": -0.27, "RPBE": -0.28}, {"member": "Rh", "note": "Its own record lists doubts.", "r²SCAN+rVV10": -0.03, "PBEsol": -0.03, "rev-vdW-DF2": -0.04, "RPBE": -0.04}, {"member": "Ta", "note": "Its own record lists doubts.", "r²SCAN+rVV10": -0.33, "PBEsol": -0.32, "rev-vdW-DF2": -0.33, "RPBE": -0.31}, {"member": "Ti", "r²SCAN+rVV10": -0.16, "PBEsol": -0.26, "rev-vdW-DF2": -0.28, "RPBE": -0.22}, {"member": "V", "note": "Its own record lists doubts.", "r²SCAN+rVV10": -0.04, "PBEsol": -0.2, "rev-vdW-DF2": -0.22, "RPBE": -0.11}, {"member": "W", "r²SCAN+rVV10": 0.02, "PBEsol": 0.01, "rev-vdW-DF2": -0.01, "RPBE": -0.01}], "agreement": {"margin": 0.04, "PBEsol against r²SCAN+rVV10": {"on_each_member's_sign": {"agree": 9, "disagree": 0, "too_close_to_tell": 8}, "on_each_pair's_order": {"agree": 97, "disagree": 2, "too_close_to_tell": 37}, "mean_difference": 0.0, "mean_absolute_difference_as_percent_of_the_mean_size": 25.2, "mean_absolute_difference_in_changes_between_members_as_percent_of_their_mean_size": 31.4}, "rev-vdW-DF2 against r²SCAN+rVV10": {"on_each_member's_sign": {"agree": 8, "disagree": 0, "too_close_to_tell": 9}, "on_each_pair's_order": {"agree": 96, "disagree": 1, "too_close_to_tell": 39}, "mean_difference": -0.0141, "mean_absolute_difference_as_percent_of_the_mean_size": 24.3, "mean_absolute_difference_in_changes_between_members_as_percent_of_their_mean_size": 31.7}, "RPBE against r²SCAN+rVV10": {"on_each_member's_sign": {"agree": 8, "disagree": 0, "too_close_to_tell": 9}, "on_each_pair's_order": {"agree": 98, "disagree": 0, "too_close_to_tell": 38}, "mean_difference": -0.00235, "mean_absolute_difference_as_percent_of_the_mean_size": 19.8, "mean_absolute_difference_in_changes_between_members_as_percent_of_their_mean_size": 22.2}}}, {"quantity": "the first layer buried under the substrate's top one, over lying on it, in eV per atom", "methods_and_checks": ["Slab DFT in our DFT code, on pseudomorphic layers in the face's smallest cell, whose stacking r²SCAN+rVV10 chose and each method relaxed (VASP's values are single points). A negative first layer wets. This method missed our own mark against measurements. In r²SCAN+rVV10 the first layer's sign gave the observed growth in 29 of 35 pairs, and wrongly said 'wets' in 1 and 'does not wet' in 5, while guessing that metals alone are wetted gets 29. Most of the latter misses are cobalt's. Real growth needn't be in equilibrium, and no nitride or carbide was among those pairs. On twelve of their own faces, metals' layers, which should be zero, were within 0.04 eV of it (about 1% of their cohesive energies). The smallest cell can hold a layer that isn't stable. "], "members": [{"member": "Ag", "r²SCAN+rVV10": 0.58, "PBEsol": 0.63, "rev-vdW-DF2": 0.58, "RPBE": 0.55}, {"member": "Al", "r²SCAN+rVV10": -1.44, "PBEsol": -1.36, "rev-vdW-DF2": -1.36, "RPBE": -1.49}, {"member": "Au", "note": "Its own record lists doubts.", "r²SCAN+rVV10": 0.63, "PBEsol": 0.64, "rev-vdW-DF2": 0.6, "RPBE": 0.59}, {"member": "Co", "note": "Its own record lists doubts.", "r²SCAN+rVV10": -0.57, "PBEsol": -0.61, "rev-vdW-DF2": -0.6, "RPBE": -0.61}, {"member": "Cu", "note": "Its own record lists doubts.", "r²SCAN+rVV10": 0.06, "PBEsol": 0.12, "rev-vdW-DF2": 0.11, "RPBE": 0.07}, {"member": "Fe", "note": "Its own record lists doubts.", "r²SCAN+rVV10": -0.93, "PBEsol": -0.85, "rev-vdW-DF2": -0.84, "RPBE": -0.89}, {"member": "Ir", "note": "Its own record lists doubts.", "r²SCAN+rVV10": -0.62, "PBEsol": -0.61, "rev-vdW-DF2": -0.58, "RPBE": -0.59}, {"member": "Nb", "note": "Its own record lists doubts.", "r²SCAN+rVV10": -1.65, "PBEsol": -1.62, "rev-vdW-DF2": -1.66, "RPBE": -1.71}, {"member": "Ni", "note": "Its own record lists doubts.", "r²SCAN+rVV10": -0.44, "PBEsol": -0.33, "rev-vdW-DF2": -0.32, "RPBE": -0.36}, {"member": "Os", "note": "Its own record lists doubts.", "r²SCAN+rVV10": -1.15, "PBEsol": -1.15, "rev-vdW-DF2": -1.11, "RPBE": -1.14}, {"member": "Pd", "note": "Its own record lists doubts.", "r²SCAN+rVV10": 0.12, "PBEsol": 0.13, "rev-vdW-DF2": 0.12, "RPBE": 0.14}, {"member": "Re", "r²SCAN+rVV10": -1.57, "PBEsol": -1.56, "rev-vdW-DF2": -1.52, "RPBE": -1.56}, {"member": "Rh", "note": "Its own record lists doubts.", "r²SCAN+rVV10": -0.42, "PBEsol": -0.42, "rev-vdW-DF2": -0.42, "RPBE": -0.4}, {"member": "Ta", "note": "Its own record lists doubts.", "r²SCAN+rVV10": -1.86, "PBEsol": -1.81, "rev-vdW-DF2": -1.83, "RPBE": -1.88}, {"member": "Ti", "r²SCAN+rVV10": -1.75, "PBEsol": -1.79, "rev-vdW-DF2": -1.83, "RPBE": -1.83}, {"member": "V", "note": "Its own record lists doubts.", "r²SCAN+rVV10": -1.45, "PBEsol": -1.8, "rev-vdW-DF2": -1.79, "RPBE": -1.69}, {"member": "W", "r²SCAN+rVV10": -1.8, "PBEsol": -1.78, "rev-vdW-DF2": -1.77, "RPBE": -1.82}], "agreement": {"margin": 0.04, "PBEsol against r²SCAN+rVV10": {"on_each_member's_sign": {"agree": 17, "disagree": 0}, "on_each_pair's_order": {"agree": 123, "disagree": 2, "too_close_to_tell": 11}, "mean_difference": 0.00529, "mean_absolute_difference_as_percent_of_the_mean_size": 5.6, "mean_absolute_difference_in_changes_between_members_as_percent_of_their_mean_size": 8.9}, "rev-vdW-DF2 against r²SCAN+rVV10": {"on_each_member's_sign": {"agree": 17, "disagree": 0}, "on_each_pair's_order": {"agree": 124, "disagree": 3, "too_close_to_tell": 9}, "mean_difference": 0.00235, "mean_absolute_difference_as_percent_of_the_mean_size": 6.0, "mean_absolute_difference_in_changes_between_members_as_percent_of_their_mean_size": 9.7}, "RPBE against r²SCAN+rVV10": {"on_each_member's_sign": {"agree": 17, "disagree": 0}, "on_each_pair's_order": {"agree": 129, "disagree": 1, "too_close_to_tell": 6}, "mean_difference": -0.0212, "mean_absolute_difference_as_percent_of_the_mean_size": 4.7, "mean_absolute_difference_in_changes_between_members_as_percent_of_their_mean_size": 7.2}}}]}